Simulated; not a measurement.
{"formula": "Sc5In2Sb", "space_group": "I4/mcm", "property": "orbital make-up of the electronic states", "method": {"name": "r²SCAN, with Löwdin's projections of the states", "program": "our DFT code", "known_error": "In our tests on 61 crystals, our DFT code and VASP agreed within 0.05 eV on a centre and 1 point on a share nine times in ten, but another choice of orbitals often changes a share by 10 to 60% of itself, and typically moves a centre by 0.1 eV, or by 0.3 for an early metal's d and 0.7 for a metal's p."}, "notes": ["Our DFT code projects the states on free atoms' orbitals, made orthogonal by Löwdin's method, and our own script averages over energy, so counts and shares are approximate.", "A shell's centre is the mean energy of the middle 80% of its filled states, over all its element's atoms, and its marks are the means around their 10% and 90% points. Its count includes its share of the bonds, so a formally empty shell has one too.", "Energies are from the Fermi level, and states are counted down to −17 eV. A shell may have gaps between its marks, so its centre is a mean and needn't be a level. Weight in a distant band can pull a mark far out, and the centre too.", "Densities of states are of both spins, and are converged to about 5%, except beside narrow peaks and in dips. Those at the Fermi level are averaged over about 0.1 eV, so beside a steep edge they take in its tail.", "The rest of the states lies in shells that aren't named, such as most elements' outer s, or in no orbital, as between the atoms. Most metals' empty p shells aren't projected on, so their neighbours' counts and shares take in part of that weight.", "The d shell of Sc is wide enough to take in part of the neighbours' states, so its weight in the filled states and at the Fermi level can be too high.", "These states are calculated without spin–orbit coupling, which would split In 5p and Sb 5p."], "caution": "The crystal's structure or ground state is in some doubt; see the notes after the results.", "values": {"filled_shells": {"Sc 3d": {"electrons_per_atom": 1.8, "centre_eV": -1.36, "lower_mark_eV": -4.4, "upper_mark_eV": -0.2}, "In 5s": {"electrons_per_atom": 1.2, "centre_eV": -5.9, "lower_mark_eV": -7.4, "upper_mark_eV": -3.0}, "In 5p": {"electrons_per_atom": 2.7, "centre_eV": -2.0, "lower_mark_eV": -5.0, "upper_mark_eV": -0.7}, "Sb 5s": {"electrons_per_atom": 1.6, "centre_eV": -10.06, "lower_mark_eV": -10.2, "upper_mark_eV": -8.0}, "Sb 5p": {"electrons_per_atom": 4.0, "centre_eV": -3.3, "lower_mark_eV": -4.4, "upper_mark_eV": -1.5}}, "states_at_the_fermi_level_per_eV_per_atom": 0.73, "mean_states_per_eV_per_atom_in_ranges_from_the_fermi_level": {"−1.5 to 0 eV": 0.79, "−0.3 to 0 eV": 0.78, "0 to 0.3 eV": 0.84, "0 to 1.5 eV": 0.92}, "shares_at_the_fermi_level_percent": {"Sc 3d": 85, "In 5p": 6, "Sb 5p": 1, "the rest": 7}, "states_at_the_fermi_level_per_eV_per_atom_of_its_element": {"Sc 3d": 0.99, "In 5s": 0.011, "In 5p": 0.18, "Sb 5s": 0.004, "Sb 5p": 0.054}}, "structure": {"cell": {"a": 7.685, "c": 12.688}, "sites": [["Sc", "4c", 0, 0, 0], ["Sc", "16l", 0.1583, 0.6583, 0.1544], ["In", "8h", 0.3626, 0.8626, 0], ["Sb", "4a", 0, 0, 0.25]], "relaxed_in": "r²SCAN", "starting_structure": "a guess, made by putting other elements into a known structure and scaling its cell"}, "ground_state": {"method": "r²SCAN", "program": "our DFT code", "energy_above_hull_meV_per_atom": 66, "magnetic_order": "ferromagnetic"}, "notes_on_the_results": {"notes": ["Within 1.5 eV of the Fermi level the density of states, per eV and atom and averaged over about 0.1 eV, is highest (1.18) at +0.55 eV. Within 1.5 eV of the Fermi level it is lowest (0.59) at −0.50 eV.", "The remaining notes are on the crystal's structure and ground state.", "DFT often gives a metal weak moments that the real one lacks, so this one's may not be real."]}, "run_times": {"this_property": ["Our DFT code, r²SCAN single point with density of states (16 atoms, 6×6×6 k-mesh, 11×11×11 k-mesh for the density of states, spin-polarised): 87 s on 16 vCPUs (AMD EPYC)."]}}